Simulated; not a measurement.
{"property": "how strain changes a point defect's energies", "host": "polar orthorhombic HfO2", "formula": "HfO2", "defect": "Mg on a site of Hf paired with Mg on a site of Hf", "symbol": "Mg_Hf–Mg_Hf", "method": "Plane-wave PAW DFT, in a supercell of 144 sites with one k-point away from Γ, Gaussian smearing of 0.01 eV and no symmetry, at 0 K and without vibrations, dispersion or spin–orbit coupling. Each charge starts from its own lowest site, structure and spin, which a search of many sites, rebonded shapes and random moves had found in r²SCAN and HSE06, without strain and with an older build. HSE06 relaxed the atoms to 0.005 eV/Å without strain, and to 0.01 at each strain of the series. DD-r²SCAN and r²SCAN each moved the atoms again, without strain. Each method has its own lattice and elastic constants, and its cutoff's middle is 510 eV in HSE06, 570 eV in DD-r²SCAN and 570 eV in r²SCAN. DD-r²SCAN is a dielectric-dependent global hybrid on r²SCAN, whose 21.2% of exact exchange is the inverse of r²SCAN's optical permittivity. Each relaxed cell was searched for lower electronic states. A strained one starts from the unstrained structure and magnetic order, so another form may come lower under strain. Dipoles come from the stress less the perfect supercell's, averaged over the defect's own symmetry. Charged formation energies have Kumagai and Oba's correction, with r²SCAN's static permittivity and its slope in the strain. Their dipoles take the band edge's own slope, in place of the program's estimated offset.", "known_error": "Against measurements, and as a share of their mean size, HSE06 missed the volumes of 12 dopants in Si, Ge, GaAs and diamond by 20% on average, the pressure shifts of 16 levels in Si, Ge, GaAs and InP by 19%, and the traceless dipoles of 6 defects in Si and diamond by 26%, with every clear sign right. Most of those levels' shifts are largely the band's own. No other host was checked, and so no oxide or nitride.", "definitions": "Strain and stress are positive in tension. The conventional cell's a lies along x and its b in the plane of x and y, and tensors are listed as xx, yy, zz, yz, xz and xy. The elastic dipole is minus the formation energy's slope in the strain, with the atoms' chemical potentials fixed. The relaxation volume is that energy's slope in the pressure, where 1 Å³ is 6.24 meV/GPa. It's the crystal's change of volume at a fixed number of sites. An atom's listed neighbours are only its nearest, and may leave out bonds that are over about a tenth longer. A charged defect's values depend on where its electrons go, and have the Fermi level tied to the valence band's top unless they name the conduction band. Where a strain splits either edge, dipoles and slopes take its mean, while the series takes the highest valence state and the lowest conduction one. Under biaxial strain the crystal is a film on the named plane with a free face, and under uniaxial stress a bar along the named direction with free sides, both by linear elasticity. The values hold only for the printed form and its copies under the host's symmetry. Any form on an unlike site or along an unlike bond wasn't strained, though it can lie close in energy and have slopes of the other sign.", "notes": ["By the search it can also take the charge -4 and 0, at which it wasn't strained."], "host_crystal": {"space_group": "Pca2_1", "a_b_c_Å": {"HSE06": [5.245, 5.034, 5.061], "DD-r²SCAN": [5.226, 5.017, 5.043], "r²SCAN": [5.246, 5.03, 5.059]}, "volume_per_atom_Å3": {"HSE06": 11.14, "DD-r²SCAN": 11.02, "r²SCAN": 11.12}, "bulk_modulus_GPa": {"HSE06": 222, "DD-r²SCAN": 235, "r²SCAN": 223}, "elastic_constants_in_HSE06_GPa": {"C11": 384, "C12": 146, "C13": 108, "C22": 425, "C23": 134, "C33": 416, "C44": 100, "C55": 93, "C66": 137}, "band_gap_eV": {"HSE06": 6.09, "DD-r²SCAN": 6.9, "r²SCAN": 4.94}, "gap_under_pressure_meV_per_GPa": {"HSE06": 8.8, "DD-r²SCAN": 11.3, "r²SCAN": 11.1}, "dipole_to_add_per_unit_charge_for_the_conduction_band_in_HSE06_eV": [-0.1, 2.9, 3.4, 0.0, 0.0, 0.0]}, "states": [{"charge": -2, "net_spin_μB": 0, "structure_in_HSE06": {"point_group_within_0.1_Å": "1", "in_words": "One Mg has 6 O at 2.08 to 2.26 Å, and lies 0.16 Å from a site of Hf, which in the perfect crystal has 7 neighbours at a mean 2.15 Å. One Mg has 5 O at 1.97 to 2.16 Å and 1 O at 2.35 Å, and lies 0.28 Å from a site of Hf, which in the perfect crystal has 7 neighbours at a mean 2.15 Å. One O lies between the sites, with 1 O at 1.47 Å, 1 Mg at 1.97 Å and 1 Hf at 2.17 Å. A site of O, which in the perfect crystal has 3 neighbours at a mean 2.10 Å, is empty, with 2 Hf at 2.25 to 2.33 Å and 1 Mg at 2.29 Å from its middle. The host's other largest moves are O by 0.41 Å and O by 0.30 Å.", "nearest_atoms_Å": ["Mg -2.21 1.28 0.45", "Mg 0.44 -1.61 0.51", "O 0.43 0.05 -0.56", "O -1.02 -0.13 -0.58", "O 1.90 -2.45 1.56", "O -0.78 -2.84 1.61", "O -0.72 2.25 1.53", "O -2.71 0.24 2.21", "O -3.81 0.22 -0.46", "O -3.39 2.66 1.59", "O -0.61 -2.77 -0.97", "Hf 0.70 1.28 -2.32", "O -0.07 -0.47 2.27", "O -3.23 2.70 -0.99", "O 2.11 2.33 -0.96", "Hf 3.26 1.32 0.40"]}, "Bader_charges_and_volumes_in_HSE06": "Mg +1.77 e and 4.9 Å³; Mg +1.77 e and 4.8 Å³; O -0.80 e and 12.4 Å³; the perfect host's Hf +2.78 e and 9.7 Å³; the perfect host's O -1.39 e and 11.9 Å³", "elastic_dipole_eV": {"HSE06": [-2.2, 9.4, 13.2, 0.7, -0.2, 0.1], "DD-r²SCAN": [-2.8, 9.3, 13.3, 0.6, -0.1, 0.0], "r²SCAN": [-2.8, 9.0, 13.1, 0.7, 0.0, 0.0]}, "relaxation_volume_Å3": {"HSE06": 4.6, "DD-r²SCAN": 4.4, "r²SCAN": 4.5}, "relaxation_volume_with_the_Fermi_level_at_the_conduction_band_Å3": {"HSE06": 1.8, "DD-r²SCAN": 0.8, "r²SCAN": 0.9}, "slopes_of_the_formation_energy": {"meV_per_%_of_biaxial_strain": {"(0 0 1)": {"HSE06": 6, "DD-r²SCAN": 15, "r²SCAN": 16}}, "meV_per_%_of_strain_under_uniaxial_stress": {"[1 0 0]": {"HSE06": 71, "DD-r²SCAN": 80, "r²SCAN": 78}}}}], "agreement_of_the_methods": "Each of the defect's volumes and slopes has 3 methods. Of the 4 that aren't close to zero, they agree on every sign, and their range is a median 34% of the largest size. With r²SCAN in a supercell of 312 sites with its own shape and k-point, the relaxation volume of the charge -2 is 4.5 Å³ against 4.5, which differs by 0% of the host's volume per atom. Its dipole's components change by up to 0.1 eV and its principal values by 0.0, of at most 13.2.", "series_in_HSE06": {"hydrostatic_pressure": {"volume_change_%": [-1.5, 0.0, 1.5], "pressure_GPa": [3.48, 0.0, -3.15], "band_gap_eV": [6.121, 6.085, 6.062], "charge_-2": {"change_in_formation_energy_meV": [89, 0, -98], "mean_distance_from_Mg_to_its_6_nearest_O_Å": [2.128, 2.137, 2.146], "mean_distance_from_Mg_to_its_5_nearest_O_Å": [2.062, 2.067, 2.072]}}, "biaxial_strain_on_(0 0 1)": {"strain_%": [-2.0, -1.0, 0.0, 1.0, 2.0], "stress_GPa": [-10.51, -5.04, 0.0, 4.52, 8.34], "volume_change_per_unit_strain": 1.42, "band_gap_eV": [6.093, 6.098, 6.085, 6.081, 6.102], "rise_of_the_valence_top_beyond_its_mean_slope_meV": [17, -2, 0, -3, -18], "charge_-2": {"change_in_formation_energy_meV": [-138, -24, 0, -10, -40], "mean_distance_from_Mg_to_its_6_nearest_O_Å": [2.126, 2.131, 2.137, 2.142, 2.147], "mean_distance_from_Mg_to_its_5_nearest_O_Å": [2.066, 2.066, 2.067, 2.068, 2.068]}}, "uniaxial_stress_along_[1 0 0]": {"strain_%": [-1.0, 0.0, 1.0], "stress_GPa": [-3.36, 0.0, 3.11], "volume_change_per_unit_strain": 0.54, "band_gap_eV": [6.071, 6.085, 6.102], "charge_-2": {"change_in_formation_energy_meV": [-80, 0, 65], "mean_distance_from_Mg_to_its_6_nearest_O_Å": [2.137, 2.137, 2.136], "mean_distance_from_Mg_to_its_5_nearest_O_Å": [2.069, 2.067, 2.064]}}}, "run_times": ["HSE06 relaxation and search for lower states of the perfect supercell, in the DFT code (144 atoms): 43 s on one H200.", "HSE06 relaxation and search for lower states, in the DFT code (144 atoms): 42 s on one H100.", "HSE06 relaxations and searches for lower states under strain of the perfect supercell, in the DFT code, 3 runs (144 atoms): 71 to 142 s each on one H200.", "HSE06 relaxations and searches for lower states under strain, in the DFT code (144 atoms): 288 s on one H100.", "DD-r²SCAN relaxation and search for lower states of the perfect supercell, in the DFT code (144 atoms): 57 s on one H100.", "DD-r²SCAN relaxation and search for lower states, in the DFT code (144 atoms): 71 s on one H100.", "r²SCAN relaxation and search for lower states of the perfect supercell, in the DFT code (144 atoms): 171 s on 16 vCPUs (AMD EPYC).", "r²SCAN relaxation and search for lower states, in the DFT code (144 atoms): 272 s on 16 vCPUs (Intel Xeon).", "r²SCAN relaxation and search for lower states of the perfect supercell, in the DFT code (312 atoms): 673 s on 32 vCPUs (AMD EPYC).", "r²SCAN relaxation and search for lower states, in the DFT code (312 atoms): 673 s on 32 vCPUs (Intel Xeon)."]}